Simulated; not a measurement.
{"subject": "Diffusion of Ag along the Σ7 (321)[-111] symmetric tilt boundary of Rh (fcc)", "series": ["Solutes and the host's own atoms diffusing along the Σ7 (321)[-111] symmetric tilt boundary of Rh (fcc), in which the moving element changes", "Diffusion of Ag along grain boundaries of Rh (fcc), in which the boundary changes", "Diffusion of Ag along the Σ7 (321)[-111] symmetric tilt boundary of metals, in which the host changes"], "method": "Plane-wave PAW r²SCAN, at a cutoff of 450 eV, with no spin–orbit coupling, zero-point energy, tunnelling or entropy. The periodic cell has 144 sites and one defect, 8.5 Å from its images. Its size is fixed, as are the atoms at its second boundary, 12.4 Å away. The perfect crystal's cell has 108 sites, and meshes that are about as dense. A learned potential proposed the defect's forms and the hops between them, some of several atoms at once, within about 4.5 Å of the boundary. An optimiser of ours then relaxed on r²SCAN's forces the forms that might be lowest, and the forms and saddles of the lowest routes, aiming at 0.03 eV/Å, on 5 k-points and with a Gaussian smearing of 0.25 eV. Those runs had no spin. It passed by those of the host's hops that the potential, corrected by the case's DFT results, put about 0.3 eV or more under their route's top. Hops in which atoms pass from site to site in a ring round the cell were left out. Each relaxed hop was traced from end to end, in steps that move no atom by more than about 1 Å, so a short one may have no points but its ends and its top. No frequencies were calculated. Each energy is a single point on 29 k-points, with a search for lower electronic states, extrapolated from a smearing of 0.15 eV. There the program solves a few k-points and interpolates to the rest, and the search's trials take a coarser mesh. The other methods are such single points on r²SCAN's deciding structures, on 29 k-points, scaled to their own volume of Rh: PBEsol (360 eV, lengths × 0.9943) and RPBE (360 eV, lengths × 1.0142). Lengths, charges and moments are r²SCAN's. A route is a chain of hops that carries Ag on without end, at least partly along the named direction, and its migration barrier is its highest point over that defect's lowest form. A guest and its vacancy or extra atom travel together, within about half the cell's width, so routes on which they part are left out. Each activation energy counts from the lowest state in its own cell, so where the boundary binds the mover it can have a higher one than the crystal and still carry more. An activation energy adds the cost of forming that defect from the lowest state of Ag in the same cell, with the host's atoms taken from or given to the perfect crystal.", "known_errors": "In random cases without a gap, a second search, twice as hard and on another potential, changed the easiest direction's value by 0.03 eV on average (2% of the mean value), and by over 0.1 eV in 4 of 32, and the other direction's by 0.02 eV on average (1% of the mean value), and by over 0.1 eV in 3 of 32. In tests, mostly of metals' grain boundaries, a new search in a cell of about twice the area changed the easiest direction's value by 0.15 eV on average (8% of the mean value), and by over 0.1 eV in 7 of 12, and the other direction's by 0.13 eV on average (6% of the mean value), and by over 0.1 eV in 3 of 11. One ordered boundary or interface at 0 K isn't a real one, which is more disordered and has many routes.", "lab_check": "This sort missed its lab check, of activation energies in metals. Differences between guests in one metal were off by 0.41 eV, or 148% of their measured size. Differences between metals' self-diffusion were off by 0.50 eV, or 54% of their measured size. Most guests' measurements are of the triple product, which includes segregation, and were compared with the route's top over the guest in the perfect crystal. The median of three of our higher-energy boundaries stood for a polycrystal. Each was taken in its easiest direction, though a real polycrystal needs the harder ones too.", "clean_boundary": {"method": "r²SCAN", "crystal": "fcc", "sigma": 7, "disorientation_deg": 38.21, "energy_J_m2": 1.349, "excess_volume_A": 0.25, "work_of_separation_J_m2": 4.01, "roomiest_hole_radius_A": 2.13, "roomiest_hole_radius_in_the_bulk_A": 1.9, "repeat_in_coincidence_cells": 1, "found_by": "A search of 1,778 trials on interatomic potentials, ranked by the learned PET-MAD, varied the grains' slide, the boundary's number of atoms and its repeat, at the crystal's composition. r²SCAN relaxed the lowest candidates, and this is the lowest of those that ended soundly, or the simplest that ties with it."}, "in_the_perfect_crystal": [{"defect": "Ag on a site", "searched": {"PET-MAD": {"starts": 5, "forms": 1}, "r²SCAN": {"forms": 1}}, "forms": [{"form": "A", "Ag": {"neighbours_A": {"Rh": [2.73, 2.73, 2.73, 2.73, 2.73, 2.73, 2.73, 2.73, 2.73, 2.73, 2.73, 2.73]}, "next_atom_beyond_those_A": 3.79, "Voronoi_volume_A3": 14.4, "from_the_nearest_Rh_site_A": 0.0, "Bader_charge_e": 0.06}, "over_the_lowest_form_eV": {"r²SCAN": 0.0}}], "lowest_form_over_the_lowest_state_of_Ag_here_eV": {"r²SCAN": 0.0, "PBEsol": 0.0, "RPBE": 0.0}}, {"defect": "Ag in place of Rh, with one Rh vacancy", "searched": {"PET-MAD": {"starts": 20, "forms": 5, "paths": 14}, "r²SCAN": {"forms": 4, "paths": 2, "further_tops_looked_at": 2}}, "forms": [{"form": "A", "Ag": {"neighbours_A": {"Rh": [2.68, 2.68, 2.68, 2.68, 2.72, 2.72, 2.77, 2.77, 2.77, 2.77, 2.83]}, "next_atom_beyond_those_A": 3.67, "Voronoi_volume_A3": 15.7, "from_the_nearest_Rh_site_A": 0.12, "Bader_charge_e": 0.06}, "emptiest_Rh_site_before_it_was_emptied": {"neighbours_A": {"Rh": [2.69, 2.69, 2.69, 2.69, 2.69, 2.69, 2.69, 2.69, 2.69, 2.69, 2.69, 2.69]}, "next_atom_beyond_those_A": 3.8, "Voronoi_volume_A3": 13.7}, "nearest_atom_to_that_site_now_A": 2.57, "Ag_to_that_A": 2.57, "over_the_lowest_form_eV": {"r²SCAN": 0.0}}, {"form": "B", "Ag": {"neighbours_A": {"Rh": [2.72, 2.72, 2.72, 2.73, 2.73, 2.73, 2.73, 2.73, 2.74, 2.74, 2.74, 2.74]}, "next_atom_beyond_those_A": 3.78, "Voronoi_volume_A3": 14.4, "from_the_nearest_Rh_site_A": 0.01, "Bader_charge_e": 0.06}, "emptiest_Rh_site_before_it_was_emptied": {"neighbours_A": {"Rh": [2.69, 2.69, 2.69, 2.69, 2.69, 2.69, 2.69, 2.69, 2.69, 2.69, 2.69, 2.69]}, "next_atom_beyond_those_A": 3.8, "Voronoi_volume_A3": 13.7}, "nearest_atom_to_that_site_now_A": 2.61, "Ag_to_that_A": 4.64, "over_the_lowest_form_eV": {"r²SCAN": 0.13}}], "lowest_form_over_the_lowest_state_of_Ag_here_eV": {"r²SCAN": 1.62, "PBEsol": 1.84, "RPBE": 1.5}, "main_hops": [{"hop": 1, "between_forms": ["A", "A"], "atoms_that_move_A": [["Ag", 2.45]], "Ag_at_the_top": {"neighbours_A": {"Rh": [2.51, 2.51, 2.51, 2.51, 2.96, 2.96, 2.96, 2.96]}, "next_atom_beyond_those_A": 3.52, "Voronoi_volume_A3": 17.8, "Bader_charge_e": 0.12}, "top_over_its_two_ends_eV": {"r²SCAN": [1.04, 1.04]}, "top_over_the_lowest_form_eV": {"r²SCAN": 1.04}}, {"hop": 2, "between_forms": ["A", "B"], "atoms_that_move_A": [["Rh", 2.57]], "Rh_at_the_top": {"neighbours_A": {"Rh": [2.45, 2.46, 2.46, 2.47, 2.88, 2.92, 2.92, 2.92]}, "next_atom_beyond_those_A": 3.43, "Voronoi_volume_A3": 17.2, "Bader_charge_e": 0.07}, "top_over_its_two_ends_eV": {"r²SCAN": [1.83, 1.7]}, "top_over_the_lowest_form_eV": {"r²SCAN": 1.83}}], "lowest_route_in_any_direction": {"hops_in_a_repeat": 7, "repeat_A": 2.69, "highest_hop": 2, "migration_barrier_eV": {"r²SCAN": 1.83, "PBEsol": 1.98, "RPBE": 1.7}}}, {"defect": "Ag as an interstitial, or on a site beside an interstitial Rh atom", "not_calculated": "The learned potential put this defect's forms, and any routes that it found, over 1 eV above another's."}], "at_the_boundary": [{"defect": "Ag on a site", "searched": {"PET-MAD": {"starts": 25, "forms": 9}, "r²SCAN": {"forms": 5}}, "forms": [{"form": "A", "Ag": {"height_A": 1.31, "neighbours_A": {"Rh": [2.62, 2.67, 2.67, 2.69, 2.73, 2.77, 2.78, 2.79, 2.82, 2.83, 2.93]}, "next_atom_beyond_those_A": 3.45, "Voronoi_volume_A3": 15.6, "from_the_nearest_Rh_site_A": 0.09, "Bader_charge_e": 0.06}, "over_the_lowest_form_eV": {"r²SCAN": 0.0}}, {"form": "B", "Ag": {"height_A": 1.82, "neighbours_A": {"Rh": [2.66, 2.69, 2.71, 2.73, 2.73, 2.75, 2.75, 2.77, 2.79, 2.8, 2.9, 3.13]}, "next_atom_beyond_those_A": 3.56, "Voronoi_volume_A3": 15.4, "from_the_nearest_Rh_site_A": 0.08, "Bader_charge_e": 0.08}, "over_the_lowest_form_eV": {"r²SCAN": 0.03}}, {"form": "C", "Ag": {"height_A": 3.36, "neighbours_A": {"Rh": [2.72, 2.72, 2.73, 2.73, 2.74, 2.74, 2.74, 2.77, 2.77, 2.77, 2.78, 2.81]}, "next_atom_beyond_those_A": 3.57, "Voronoi_volume_A3": 14.7, "from_the_nearest_Rh_site_A": 0.05, "Bader_charge_e": 0.07}, "over_the_lowest_form_eV": {"r²SCAN": 0.06}}], "lowest_form_over_the_lowest_state_of_Ag_here_eV": {"r²SCAN": 0.0, "PBEsol": 0.0, "RPBE": 0.0}}, {"defect": "Ag in place of Rh, with one Rh vacancy", "searched": {"PET-MAD": {"starts": 292, "forms": 254, "paths": 316}, "r²SCAN": {"forms": 17, "paths": 13, "further_tops_looked_at": 2}}, "forms": [{"form": "A", "Ag": {"height_A": 0.34, "neighbours_A": {"Rh": [2.71, 2.73, 2.74, 2.77, 2.77, 2.78, 2.84, 2.89, 3.02, 3.12, 3.16, 3.21]}, "next_atom_beyond_those_A": 3.82, "Voronoi_volume_A3": 17.8, "from_the_nearest_Rh_site_A": 0.7, "Bader_charge_e": 0.1}, "emptiest_Rh_site_before_it_was_emptied": {"height_A": 0.52, "neighbours_A": {"Rh": [2.48, 2.52, 2.55, 2.58, 2.59, 2.6, 2.61, 2.64, 2.66]}, "next_atom_beyond_those_A": 3.45, "Voronoi_volume_A3": 14.0}, "nearest_atom_to_that_site_now_A": 1.82, "Ag_to_that_A": 1.82, "over_the_lowest_form_eV": {"r²SCAN": 0.0}}, {"form": "B", "Ag": {"height_A": 0.67, "neighbours_A": {"Rh": [2.55, 2.58, 2.71, 2.75, 2.8, 2.8, 2.9, 2.92, 3.0, 3.17]}, "next_atom_beyond_those_A": 3.27, "Voronoi_volume_A3": 17.4, "from_the_nearest_Rh_site_A": 0.58, "Bader_charge_e": 0.09}, "emptiest_Rh_site_before_it_was_emptied": {"height_A": 0.52, "neighbours_A": {"Rh": [2.48, 2.52, 2.55, 2.58, 2.59, 2.6, 2.61, 2.64, 2.66]}, "next_atom_beyond_those_A": 3.45, "Voronoi_volume_A3": 14.0}, "nearest_atom_to_that_site_now_A": 2.05, "Ag_to_that_A": 2.05, "over_the_lowest_form_eV": {"r²SCAN": 0.23}}, {"form": "C", "Ag": {"height_A": 1.08, "neighbours_A": {"Rh": [2.65, 2.66, 2.71, 2.71, 2.75, 2.76, 2.8, 2.89, 2.96, 3.02]}, "next_atom_beyond_those_A": 3.51, "Voronoi_volume_A3": 17.3, "from_the_nearest_Rh_site_A": 0.35, "Bader_charge_e": 0.07}, "emptiest_Rh_site_before_it_was_emptied": {"height_A": 0.52, "neighbours_A": {"Rh": [2.48, 2.52, 2.55, 2.58, 2.59, 2.6, 2.61, 2.64, 2.66]}, "next_atom_beyond_those_A": 3.45, "Voronoi_volume_A3": 14.0}, "nearest_atom_to_that_site_now_A": 2.22, "Ag_to_that_A": 2.23, "over_the_lowest_form_eV": {"r²SCAN": 0.28}}, {"form": "D", "Ag": {"height_A": 0.49, "neighbours_A": {"Rh": [2.55, 2.6, 2.6, 2.69, 2.7, 2.73, 2.79, 2.82]}, "next_atom_beyond_those_A": 3.4, "Voronoi_volume_A3": 17.5, "from_the_nearest_Rh_site_A": 0.33, "Bader_charge_e": 0.04}, "emptiest_Rh_site_before_it_was_emptied": {"height_A": 0.85, "neighbours_A": {"Rh": [2.48, 2.52, 2.6, 2.62, 2.64, 2.68, 2.73, 2.77, 2.89, 2.91]}, "next_atom_beyond_those_A": 3.2, "Voronoi_volume_A3": 14.9}, "nearest_atom_to_that_site_now_A": 2.2, "Ag_to_that_A": 2.2, "over_the_lowest_form_eV": {"r²SCAN": 0.67}}, {"form": "E", "Ag": {"height_A": 0.41, "neighbours_A": {"Rh": [2.6, 2.64, 2.64, 2.69, 2.69, 2.7, 2.72, 2.73, 2.78]}, "next_atom_beyond_those_A": 3.25, "Voronoi_volume_A3": 15.6, "from_the_nearest_Rh_site_A": 0.15, "Bader_charge_e": 0.03}, "emptiest_Rh_site_before_it_was_emptied": {"height_A": 0.52, "neighbours_A": {"Rh": [2.48, 2.52, 2.55, 2.58, 2.59, 2.6, 2.61, 2.64, 2.66]}, "next_atom_beyond_those_A": 3.45, "Voronoi_volume_A3": 14.0}, "nearest_atom_to_that_site_now_A": 2.07, "Ag_to_that_A": 4.28, "over_the_lowest_form_eV": {"r²SCAN": 0.7}}, {"form": "F", "Ag": {"height_A": 0.49, "neighbours_A": {"Rh": [2.56, 2.61, 2.64, 2.64, 2.65, 2.66, 2.67, 2.69, 2.8]}, "next_atom_beyond_those_A": 3.19, "Voronoi_volume_A3": 15.1, "from_the_nearest_Rh_site_A": 0.16, "Bader_charge_e": 0.03}, "emptiest_Rh_site_before_it_was_emptied": {"height_A": 0.52, "neighbours_A": {"Rh": [2.48, 2.52, 2.55, 2.58, 2.59, 2.6, 2.61, 2.64, 2.66]}, "next_atom_beyond_those_A": 3.45, "Voronoi_volume_A3": 14.0}, "nearest_atom_to_that_site_now_A": 2.13, "Ag_to_that_A": 4.54, "over_the_lowest_form_eV": {"r²SCAN": 0.83}}, {"form": "G", "Ag": {"height_A": 0.41, "neighbours_A": {"Rh": [2.6, 2.61, 2.63, 2.63, 2.67, 2.69, 2.7, 2.72, 2.75]}, "next_atom_beyond_those_A": 3.29, "Voronoi_volume_A3": 15.3, "from_the_nearest_Rh_site_A": 0.19, "Bader_charge_e": 0.02}, "emptiest_Rh_site_before_it_was_emptied": {"height_A": 0.52, "neighbours_A": {"Rh": [2.48, 2.52, 2.55, 2.58, 2.59, 2.6, 2.61, 2.64, 2.66]}, "next_atom_beyond_those_A": 3.45, "Voronoi_volume_A3": 14.0}, "nearest_atom_to_that_site_now_A": 2.03, "Ag_to_that_A": 3.47, "over_the_lowest_form_eV": {"r²SCAN": 0.86}}, {"form": "H", "Ag": {"height_A": 0.44, "neighbours_A": {"Rh": [2.54, 2.63, 2.64, 2.65, 2.65, 2.66, 2.67, 2.69, 2.75]}, "next_atom_beyond_those_A": 3.43, "Voronoi_volume_A3": 15.1, "from_the_nearest_Rh_site_A": 0.09, "Bader_charge_e": 0.01}, "emptiest_Rh_site_before_it_was_emptied": {"height_A": 0.85, "neighbours_A": {"Rh": [2.48, 2.52, 2.6, 2.62, 2.64, 2.68, 2.73, 2.77, 2.89, 2.91]}, "next_atom_beyond_those_A": 3.2, "Voronoi_volume_A3": 14.9}, "nearest_atom_to_that_site_now_A": 2.23, "Ag_to_that_A": 4.51, "over_the_lowest_form_eV": {"r²SCAN": 1.11}}], "lowest_form_over_the_lowest_state_of_Ag_here_eV": {"r²SCAN": 0.49, "PBEsol": 0.58, "RPBE": 0.4}, "main_hops": [{"hop": 1, "between_forms": ["E", "F"], "atoms_that_move_A": [["Rh", 2.37], ["Rh", 2.2]], "Rh_at_the_top": {"height_A": 0.52, "neighbours_A": {"Rh": [2.52, 2.52, 2.53, 2.57, 2.6, 2.65, 2.66, 2.8, 2.81]}, "next_atom_beyond_those_A": 3.41, "Voronoi_volume_A3": 15.2, "Bader_charge_e": -0.01}, "top_over_its_two_ends_eV": {"r²SCAN": [0.56, 0.44]}, "top_over_the_lowest_form_eV": {"r²SCAN": 1.26}}, {"hop": 2, "between_forms": ["B", "F"], "atoms_that_move_A": [["Rh", 2.06], ["Ag", 1.91]], "Ag_at_the_top": {"height_A": 0.5, "neighbours_A": {"Rh": [2.54, 2.58, 2.61, 2.62, 2.78, 2.81, 2.83, 2.93, 2.96, 3.03, 3.29, 3.31]}, "next_atom_beyond_those_A": 3.79, "Voronoi_volume_A3": 16.1, "Bader_charge_e": 0.05}, "top_over_its_two_ends_eV": {"r²SCAN": [1.03, 0.44]}, "top_over_the_lowest_form_eV": {"r²SCAN": 1.27}}, {"hop": 3, "between_forms": ["D", "C"], "atoms_that_move_A": [["Rh", 3.11], ["Ag", 2.05]], "Ag_at_the_top": {"height_A": 0.47, "neighbours_A": {"Rh": [2.51, 2.61, 2.62, 2.62, 2.63, 2.66, 2.69, 2.75]}, "next_atom_beyond_those_A": 3.19, "Voronoi_volume_A3": 15.6, "Bader_charge_e": 0.0}, "top_over_its_two_ends_eV": {"r²SCAN": [0.78, 1.17]}, "top_over_the_lowest_form_eV": {"r²SCAN": 1.45}}, {"hop": 4, "between_forms": ["G", "H"], "atoms_that_move_A": [["Rh", 2.09]], "Rh_at_the_top": {"height_A": 0.47, "neighbours_A": {"Rh": [2.37, 2.47, 2.52, 2.76, 2.85, 2.93]}, "next_atom_beyond_those_A": 3.08, "Voronoi_volume_A3": 17.1, "Bader_charge_e": 0.04}, "top_over_its_two_ends_eV": {"r²SCAN": [0.7, 0.45]}, "top_over_the_lowest_form_eV": {"r²SCAN": 1.56}}], "lowest_route_along_[-111]": {"hops_in_a_repeat": 12, "repeat_A": {"[-111]": 6.58, "[1-45]": 0.0}, "highest_hop": 2, "migration_barrier_eV": {"r²SCAN": 1.27, "PBEsol": 1.25, "RPBE": 1.18}}, "lowest_route_along_[1-45]": {"hops_in_a_repeat": 15, "repeat_A": {"[-111]": 2.2, "[1-45]": 4.1}, "highest_hop": 4, "migration_barrier_eV": {"r²SCAN": 1.56, "PBEsol": 1.56, "RPBE": 1.44}}}, {"defect": "Ag as an interstitial, or on a site beside an interstitial Rh atom", "not_calculated": "The learned potential put this defect's forms, and any routes that it found, over 1 eV above another's."}], "result": {"in the perfect crystal": {"carried_in_r²SCAN_by": "Ag in place of Rh, with one Rh vacancy", "activation_energy_eV": {"r²SCAN": 3.45, "PBEsol": 3.82, "RPBE": 3.2}}, "along [-111]": {"carried_in_r²SCAN_by": "Ag in place of Rh, with one Rh vacancy", "activation_energy_eV": {"r²SCAN": 1.75, "PBEsol": 1.84, "RPBE": 1.58}}, "along [1-45]": {"carried_in_r²SCAN_by": "Ag in place of Rh, with one Rh vacancy", "activation_energy_eV": {"r²SCAN": 2.05, "PBEsol": 2.14, "RPBE": 1.84}}, "segregation_energy_eV_negative_if_bound": {"r²SCAN": -0.3, "PBEsol": -0.29, "RPBE": -0.29}, "easiest_top_over_the_lowest_state_in_the_perfect_crystal_eV": {"r²SCAN": 1.46, "PBEsol": 1.54, "RPBE": 1.29}, "easiest_direction_less_the_perfect_crystal_eV": {"r²SCAN": -1.7, "PBEsol": -1.99, "RPBE": -1.62}, "agreement": "The methods agree on the sign. In r²SCAN, PBEsol and RPBE the activation energy is lower along the boundary. They span 0.37 eV, or 19% of the largest.", "with_the_segregation_energy_counted": {"about": "That difference plus the segregation energy is the change in the activation energy of the flux of Ag, while it's dilute and in equilibrium with the perfect crystal. A strongly bound one soon fills its sites, and then gains less.", "easiest_direction_less_the_perfect_crystal_eV": {"r²SCAN": -2.0, "PBEsol": -2.28, "RPBE": -1.91}, "agreement": "The methods agree on the sign. In r²SCAN, PBEsol and RPBE that flux has a lower activation energy along the boundary. They span 0.37 eV, or 16% of the largest."}, "log10_rates": {"about": "The common logarithm of (kT/h) exp(−E/kT), per second, with that activation energy as E. The prefactor is assumed, and entropies and correlation are left out, so it may be off by a few powers of ten.", "at_100_C": {"easiest direction": {"r²SCAN": -10.7, "PBEsol": -12.0, "RPBE": -8.4, "spread": 3.6}, "perfect crystal": {"r²SCAN": -33.7, "PBEsol": -38.7, "RPBE": -30.3, "spread": 8.4}}, "at_400_C": {"easiest direction": {"r²SCAN": 0.0, "PBEsol": -0.6, "RPBE": 1.3, "spread": 1.9}, "perfect crystal": {"r²SCAN": -12.7, "PBEsol": -15.5, "RPBE": -10.8, "spread": 4.7}}}}, "structures": {"of": "Ag in place of Rh, with one Rh vacancy, at the boundary, relaxed in r²SCAN", "cell_A": [[8.7772, -4.1051, 0.0], [2.1943, 8.2103, 0.0], [0.0, 0.0, 24.8754]], "boundary_at_z_A": 12.44, "symbols": "Rh Rh Rh Rh Rh Rh Rh Rh Rh Rh Rh Rh Rh Rh Rh Rh Rh Rh Rh Rh Rh Rh Rh Rh Rh Rh Rh Rh Rh Rh Rh Rh Rh Rh Rh Rh Rh Rh Rh Rh Rh Rh Rh Rh Rh Rh Rh Rh Rh Rh Rh Rh Rh Rh Rh Rh Rh Rh Rh Rh Rh Rh Rh Rh Rh Rh Rh Rh Rh Rh Rh Rh Rh Rh Rh Rh Rh Rh Rh Rh Rh Rh Rh Rh Rh Rh Rh Rh Rh Rh Rh Rh Rh Rh Rh Rh Rh Rh Rh Rh Rh Rh Rh Rh Rh Rh Rh Rh Rh Rh Rh Rh Rh Rh Rh Rh Rh Rh Rh Rh Rh Rh Rh Rh Rh Rh Rh Rh Rh Rh Rh Rh Rh Rh Rh Rh Rh Rh Rh Rh Rh Rh Ag", "lowest_form_A": [[2.66, 3.67, 0.52], [0.66, 5.29, 0.85], [0.54, 2.43, 1.38], [-1.68, 3.95, 1.9], [1.61, 3.95, 22.97], [1.64, 6.53, 23.5], [-0.44, 1.18, 24.03], [-0.63, 3.67, 24.35], [9.25, 3.67, 0.52], [7.24, 5.29, 0.85], [7.12, 2.43, 1.38], [4.9, 3.95, 1.9], [8.19, 3.95, 22.97], [8.22, 6.53, 23.5], [6.14, 1.18, 24.03], [5.96, 3.67, 24.35], [7.05, 7.78, 0.52], [5.04, 9.39, 0.85], [4.93, 6.53, 1.38], [2.71, 8.06, 1.9], [6.0, 8.06, 22.97], [6.02, 10.64, 23.5], [3.95, 5.29, 24.03], [3.76, 7.78, 24.35], [2.74, 5.44, 2.43], [2.73, 2.77, 2.95], [0.53, 4.25, 3.41], [0.54, 1.61, 3.94], [-1.66, 3.08, 4.45], [2.73, 4.54, 4.97], [0.53, 6.0, 5.48], [0.52, 3.36, 5.96], [0.53, 0.74, 6.49], [2.72, 6.31, 7.0], [2.71, 3.67, 7.49], [0.52, 5.13, 8.01], [0.51, 2.5, 8.5], [-1.69, 3.96, 9.05], [2.72, 5.41, 9.56], [2.7, 2.81, 10.02], [0.52, 4.25, 10.53], [0.52, 1.62, 10.99], [2.57, 6.82, 11.71], [-0.43, 4.55, 12.95], [1.7, 5.78, 13.8], [3.92, 4.27, 14.33], [-0.51, 2.78, 14.83], [-0.51, 5.42, 15.37], [1.69, 3.96, 15.8], [1.66, 6.6, 16.36], [3.86, 5.13, 16.86], [-0.53, 3.67, 17.38], [1.66, 2.21, 17.89], [1.67, 4.84, 18.37], [1.65, 7.47, 18.91], [-0.53, 1.89, 19.4], [-0.54, 4.54, 19.9], [1.66, 3.08, 20.43], [1.65, 5.72, 20.92], [3.83, 4.25, 21.46], [-0.55, 2.77, 21.92], [-0.54, 5.44, 22.44], [9.32, 5.44, 2.43], [9.31, 2.77, 2.95], [7.11, 4.25, 3.42], [7.12, 1.62, 3.94], [4.93, 3.08, 4.45], [9.31, 4.54, 4.97], [7.12, 6.0, 5.48], [7.11, 3.36, 5.97], [7.11, 0.74, 6.5], [9.3, 6.31, 6.98], [9.3, 3.66, 7.49], [7.1, 5.13, 8.01], [7.11, 2.49, 8.53], [4.91, 3.97, 9.06], [9.3, 5.42, 9.5], [9.32, 2.75, 10.04], [7.14, 4.26, 10.55], [7.09, 1.7, 11.09], [9.19, 7.02, 11.62], [9.41, 4.52, 11.92], [6.13, 4.53, 12.95], [8.13, 2.92, 13.29], [8.25, 5.77, 13.81], [10.47, 4.28, 14.33], [6.05, 2.77, 14.86], [6.07, 5.44, 15.38], [8.26, 3.96, 15.84], [8.26, 6.6, 16.36], [10.44, 5.14, 16.86], [6.04, 3.67, 17.4], [8.24, 2.21, 17.9], [8.25, 4.84, 18.38], [8.24, 7.47, 18.92], [6.05, 1.9, 19.4], [6.05, 4.54, 19.9], [8.24, 3.08, 20.43], [8.24, 5.72, 20.94], [10.42, 4.24, 21.46], [6.03, 2.78, 21.92], [6.04, 5.44, 22.45], [7.13, 9.54, 2.43], [7.11, 6.88, 2.95], [4.92, 8.35, 3.42], [4.93, 5.72, 3.95], [2.73, 7.18, 4.46], [7.12, 8.64, 4.98], [4.92, 10.1, 5.48], [4.91, 7.48, 5.98], [4.92, 4.85, 6.5], [7.11, 10.43, 6.99], [7.11, 7.78, 7.5], [4.91, 9.24, 8.02], [4.9, 6.59, 8.54], [2.73, 8.05, 9.05], [7.1, 9.56, 9.52], [7.08, 6.87, 10.05], [4.95, 8.36, 10.54], [4.87, 5.74, 11.09], [6.91, 11.17, 11.64], [7.19, 8.66, 11.92], [3.9, 8.65, 12.91], [5.92, 7.01, 13.26], [6.07, 9.84, 13.86], [8.28, 8.36, 14.31], [3.85, 6.89, 14.83], [3.86, 9.56, 15.32], [6.06, 8.06, 15.84], [6.05, 10.7, 16.36], [8.24, 9.23, 16.87], [3.85, 7.78, 17.38], [6.06, 6.32, 17.89], [6.05, 8.96, 18.37], [6.04, 11.58, 18.92], [3.86, 6.01, 19.39], [3.85, 8.65, 19.9], [6.05, 7.19, 20.43], [6.04, 9.83, 20.93], [8.22, 8.35, 21.46], [3.84, 6.88, 21.92], [3.85, 9.54, 22.44], [1.92, 3.21, 12.78]], "top_of_the_easiest_route_A": [[2.66, 3.67, 0.52], [0.66, 5.29, 0.85], [0.54, 2.43, 1.38], [-1.68, 3.95, 1.9], [1.61, 3.95, 22.97], [1.64, 6.53, 23.5], [-0.44, 1.18, 24.03], [-0.63, 3.67, 24.35], [9.25, 3.67, 0.52], [7.24, 5.29, 0.85], [7.12, 2.43, 1.38], [4.9, 3.95, 1.9], [8.19, 3.95, 22.97], [8.22, 6.53, 23.5], [6.14, 1.18, 24.03], [5.96, 3.67, 24.35], [7.05, 7.78, 0.52], [5.04, 9.39, 0.85], [4.93, 6.53, 1.38], [2.71, 8.06, 1.9], [6.0, 8.06, 22.97], [6.02, 10.64, 23.5], [3.95, 5.29, 24.03], [3.76, 7.78, 24.35], [2.75, 5.45, 2.42], [2.75, 2.78, 2.95], [0.55, 4.26, 3.41], [0.56, 1.63, 3.94], [-1.62, 3.1, 4.45], [2.76, 4.56, 4.96], [0.58, 6.03, 5.48], [0.57, 3.39, 5.96], [0.58, 0.76, 6.49], [2.77, 6.35, 6.99], [2.77, 3.7, 7.46], [0.59, 5.16, 8.01], [0.58, 2.53, 8.51], [-1.58, 4.0, 9.07], [2.82, 5.45, 9.51], [2.78, 2.73, 9.9], [0.67, 4.31, 10.59], [0.54, 1.78, 11.06], [2.57, 6.81, 11.72], [-0.52, 4.53, 12.93], [1.47, 2.94, 13.29], [1.64, 5.66, 13.78], [3.82, 4.2, 14.48], [-0.64, 2.73, 14.83], [-0.59, 5.39, 15.36], [1.59, 3.92, 15.85], [1.61, 6.56, 16.34], [3.8, 5.12, 16.9], [-0.6, 3.64, 17.38], [1.6, 2.18, 17.9], [1.61, 4.82, 18.39], [1.61, 7.44, 18.9], [-0.58, 1.87, 19.4], [-0.57, 4.52, 19.9], [1.62, 3.06, 20.43], [1.62, 5.71, 20.93], [3.81, 4.23, 21.47], [-0.57, 2.76, 21.92], [-0.55, 5.43, 22.44], [9.34, 5.44, 2.43], [9.33, 2.79, 2.95], [7.14, 4.26, 3.41], [7.15, 1.63, 3.94], [4.96, 3.1, 4.45], [9.35, 4.56, 4.97], [7.16, 6.03, 5.47], [7.16, 3.4, 5.97], [7.17, 0.77, 6.49], [9.36, 6.35, 6.98], [9.37, 3.71, 7.5], [7.16, 5.18, 8.01], [7.18, 2.54, 8.51], [4.99, 4.0, 9.05], [9.37, 5.49, 9.52], [9.38, 2.82, 10.01], [7.21, 4.3, 10.54], [7.21, 1.72, 11.03], [9.02, 7.05, 11.69], [9.46, 4.55, 11.92], [5.99, 4.41, 12.84], [8.11, 2.93, 13.29], [8.14, 5.69, 13.79], [10.4, 4.2, 14.33], [5.97, 2.72, 14.8], [5.98, 5.4, 15.31], [8.18, 3.93, 15.83], [8.17, 6.56, 16.34], [10.36, 5.1, 16.87], [5.99, 3.64, 17.38], [8.19, 2.18, 17.88], [8.19, 4.82, 18.37], [8.19, 7.44, 18.9], [6.01, 1.87, 19.39], [6.01, 4.51, 19.91], [8.21, 3.06, 20.42], [8.2, 5.7, 20.93], [10.39, 4.23, 21.46], [6.01, 2.76, 21.92], [6.03, 5.43, 22.44], [7.14, 9.55, 2.43], [7.13, 6.89, 2.95], [4.94, 8.36, 3.4], [4.95, 5.73, 3.94], [2.77, 7.2, 4.46], [7.16, 8.66, 4.96], [4.96, 10.12, 5.46], [4.96, 7.5, 5.95], [4.97, 4.88, 6.49], [7.16, 10.46, 6.97], [7.18, 7.8, 7.48], [4.98, 9.25, 7.97], [4.97, 6.65, 8.5], [2.82, 8.11, 9.11], [7.2, 9.58, 9.45], [7.16, 6.98, 10.01], [5.09, 8.46, 10.63], [5.04, 5.9, 10.99], [7.12, 9.84, 11.95], [3.84, 8.62, 12.91], [6.0, 7.14, 13.11], [5.89, 9.79, 13.98], [8.16, 8.34, 14.19], [3.82, 6.83, 14.79], [3.74, 9.49, 15.38], [5.99, 8.02, 15.84], [5.98, 10.66, 16.42], [8.19, 9.2, 16.84], [3.79, 7.74, 17.38], [5.99, 6.29, 17.88], [6.0, 8.91, 18.39], [6.0, 11.55, 18.93], [3.82, 5.98, 19.41], [3.81, 8.62, 19.9], [6.01, 7.16, 20.42], [6.02, 9.81, 20.93], [8.2, 8.34, 21.46], [3.82, 6.87, 21.93], [3.83, 9.53, 22.44], [3.38, 4.13, 11.94]]}, "run_times": ["search for forms and paths on the learned potential PET-MAD, 15 runs (107 to 144 atoms): 2 to 3,714 s each on 8 vCPUs (AMD EPYC, Intel Xeon).", "search for forms and paths on the learned potential PET-MAD, 2 runs (143 to 145 atoms): 1,670 to 4,198 s each on 16 vCPUs (AMD EPYC, Intel Xeon).", "force constants on the learned potential PET-MAD, from which DFT's optimiser starts, 12 runs (143 to 144 atoms): 46 to 224 s each on 8 vCPUs (AMD EPYC, Intel Xeon).", "r²SCAN relaxations of forms, paths and saddles in the DFT code, 14 runs (143 to 144 atoms): 12 to 129 s each on one H100.", "r²SCAN single point, with a search for lower electronic states, in the DFT code, 20 runs (107 to 144 atoms): 34 to 60 s each on one H100.", "PBEsol stresses of the perfect crystal, for its lattice, in the DFT code (1 atoms): 6 s on 16 vCPUs (AMD EPYC).", "PBEsol single point, with a search for lower electronic states, in the DFT code, 6 runs (143 to 144 atoms): 25 to 35 s each on one H100.", "RPBE stresses of the perfect crystal, for its lattice, in the DFT code (1 atoms): 5 s on 16 vCPUs (AMD EPYC).", "RPBE single point, with a search for lower electronic states, in the DFT code, 6 runs (143 to 144 atoms): 26 to 30 s each on one H100.", "r²SCAN single point, with a search for lower electronic states, in the DFT code, 2 runs (108 to 144 atoms): 39 to 45 s each on one H200.", "PBEsol single point, with a search for lower electronic states, in the DFT code (144 atoms): 28 s on one H200.", "RPBE single point, with a search for lower electronic states, in the DFT code (144 atoms): 24 s on one H200.", "r²SCAN relaxations of forms, paths and saddles in the DFT code, 6 runs (107 to 108 atoms): 252 to 604 s each on 8 vCPUs (AMD EPYC 9755, Intel Xeon 6975P-C).", "PBEsol single point, with a search for lower electronic states, in the DFT code, 4 runs (107 to 108 atoms): 139 to 409 s each on 8 vCPUs (AMD EPYC, AMD EPYC 9755).", "RPBE single point, with a search for lower electronic states, in the DFT code, 4 runs (107 to 108 atoms): 259 to 408 s each on 8 vCPUs (AMD EPYC, AMD EPYC 9755, Intel Xeon 6975P-C)."]}